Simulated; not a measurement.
{"property": "local vibrational modes of a defect", "host": "monoclinic HfO₂", "formula": "HfO2", "defect": "C on a site of O paired with Sc on a site of Hf", "symbol": "C_O–Sc_Hf", "charge": "0", "space_group_of_the_host": "P2_1/c", "series": ["Local modes of C on a site of O paired with another defect, in monoclinic HfO₂", "Local modes of C_O–Sc_Hf in monoclinic HfO₂, by charge", "Local modes of C_O–Sc_Hf(0) across hosts"], "method": "Every value is calculated by DFT, and not measured, in the plane-wave PAW program VASP 6.6.1, and is in the meta-GGA r²SCAN unless it's under another method's name. The cell has 96 sites, on the lattice of r²SCAN in our DFT code, with one mean-value k-point, a cutoff of 500 eV and the PAW files C_GW_new, Hf_sv_GW, O_GW_new and Sc_sv_GW. Each run began with a rough one in PBEsol. The form and spin that it starts from were the lowest at this charge in HSE06, in a search of many sites, shapes and spins in our DFT code, on an earlier build, in which this charge is stable for some Fermi levels. That leaves out states whose carrier spreads into the host's bands. Such a search misses a lower form in about 4% of cases. r²SCAN relaxed that start, and moved the light atom (C#1) by ±0.02 Å along three axes. The other force constants began as the perfect supercell's in r²SCAN, with guessed springs for new bonds. Those that a local mode needs were then calculated, by further moves along it, until at least 95% of it lay along calculated moves. That analysis is by our own code. To compare methods, the screened hybrid HSE06 and the GGAs PBEsol and RPBE were each set to relax the defect in that cell, and to move it there along the highest of those modes, up to three (only the highest of a degenerate set), allowing for a small change in their shape. All keep that one lattice. Each method's own would change its values. There is no dispersion term, spin–orbit coupling, temperature or zero-point expansion of the lattice.", "lab_check": "For modes of heavier atoms, r²SCAN passed a check against 45 measured lines in semiconductors, with none in an oxide. It found no mode for one. Its harmonic values of the rest were 2.0% off on average and 9% at worst, and its changes between defects in one host were 8% off, with the right sign in 269 of the 270 that were over 3%. HSE06 was about 2% off, and PBEsol and RPBE 3 to 4% too low. Over both H and heavier atoms, 45 isotope shifts were 4.6% off. Most of the measured lines were read in abstracts, reviews and tables, and no mode in a gap of the host's bands was among them.", "known_error": "In 95 defects in oxides, nitrides and other crystals with wide gaps, a cell of about twice this size changed local modes by 0.5% on average and 2.6% at most, but for one that relaxed otherwise. A 2×2×2 k-mesh changed those of about 120 defects by 0.2% on average and 3% at most. Harder PAW files at 950 eV changed 115 defects' modes by 0.5% on average and 7% at most. Moving every atom changed three defects' by at most 0.2%. A mode near a band's edge can count as local in one cell and not in another, and one can be missed if it's weakly localised, above all in a gap, or if it lies mostly on a displaced neighbour. Under 1,000 cm⁻¹ HSE06's values, which come from its forces, are now and then rough. ", "definitions": "A local mode here lies outside the perfect crystal's phonon bands (over 1% above their top, or in a gap and 2.5% clear of them), and has at least 30% of its kinetic energy on the light atoms and their neighbours. The defect's other atoms may have modes of their own, which are given apart, and only where they were calculated and lie over 2% above the bands. The point group is that of the atoms within about 3 Å of the defect, to 0.05 Å. Modes that it makes degenerate are given as one, at their mean, since the cell's shape and its k-points can split them, and can lower the point group too. Wavenumbers are harmonic unless they're called anharmonic, and are for each element's commonest isotope. Whether a mode shows in infrared absorption or Raman scattering isn't calculated. A light atom's force constants and own wavenumbers are with every other atom held, along its three principal axes, and aren't lines of a spectrum. Its quartiles are those of the wavenumbers among which its kinetic energy along that axis is shared once all atoms move. Inside the host's bands these are rough, since they rest mostly on the perfect crystal's force constants, and are no sharp lines. A small v is a vacancy.", "structure_in_r²SCAN": {"shape": "One C lies 0.95 Å from a 3-fold site of O, with 1 O at 1.40 Å, 2 Hf at 2.26 to 2.50 Å and 1 Sc at 2.28 Å. One Sc lies on a 7-fold site of Hf, with 6 O at 2.12 to 2.21 Å and 1 C at 2.28 Å. Those two atoms are 2.28 Å apart.", "point_group": "C1", "atoms_Å": {"C#1": "0.000 0.000 0.000", "O#2": "0.474 1.266 0.363", "Hf#3": "-0.827 -2.091 0.235", "Sc#4": "2.232 0.321 -0.339", "Hf#5": "-0.374 0.029 -2.469"}, "largest_force_left_eV/Å": 0.006}, "electrons_in_r²SCAN": {"net_spin_μB": 1, "moments_in_the_atoms'_spheres_μB": {"C#1": 0.39, "O#2": 0.09, "Hf#5": 0.11}, "least_gap_within_one_spin_at_the_k_point_eV": 1.65, "energies_of_other_net_spins_above_it_unrelaxed_eV": {"3 μB": 2.74}}, "top_of_the_host's_phonon_bands_in_r²SCAN": "820 cm⁻¹, from the force constants of a perfect cell of 144 sites. Those lack the long-range field of the longest longitudinal optical waves, which may lie higher, or in a gap. Without that field a gap among the optical bands can also close, and a mode in it then isn't listed.", "local_modes": [{"r²SCAN_wavenumber_cm⁻¹": 1029, "degeneracy": 1, "lies": "25% above the host's phonon bands", "motion": "It mainly stretches O#2–C#1.", "shares_of_its_kinetic_energy": {"C#1": 0.67, "O#2": 0.32}, "moves_for_a_longest_of_1": {"C#1": "-0.37 -0.91 -0.17", "O#2": "0.13 0.56 0.16"}, "changes_of_bonds_with_those_moves": {"C#1–O#2": 1.59, "C#1–Hf#3": -0.97, "C#1–Sc#4": 0.48, "C#1–Hf#5": -0.22}, "isotopes_in_r²SCAN": [{"change": "¹³C in place of ¹²C at C#1", "wavenumber_cm⁻¹": 1003, "shift_cm⁻¹": -26.8}, {"change": "¹⁸O in place of ¹⁶O at O#2", "wavenumber_cm⁻¹": 1011, "shift_cm⁻¹": -18.0}], "by_method_cm⁻¹": {"r²SCAN": 1029, "HSE06": 1092, "PBEsol": 1088, "RPBE": 1044}, "methods'_range_as_%_of_their_mean": 5.9}], "light_atoms_in_r²SCAN": [{"atom": "C#1", "neighbours_Å": {"O#2": 1.399, "Hf#3": 2.261, "Sc#4": 2.281, "Hf#5": 2.498}, "principal_axes": [{"axis": "-0.39 -0.91 -0.13", "force_constant_eV/Å²": 33.4, "own_wavenumber_cm⁻¹": 871, "quartiles_cm⁻¹": [460, 1030, 1030]}, {"axis": "-0.81 0.27 0.53", "force_constant_eV/Å²": 9.3, "own_wavenumber_cm⁻¹": 459, "quartiles_cm⁻¹": [380, 440, 520]}, {"axis": "0.45 -0.31 0.84", "force_constant_eV/Å²": 8.15, "own_wavenumber_cm⁻¹": 430, "quartiles_cm⁻¹": [330, 440, 490]}]}], "bonds_by_method_Å": {"C#1–O#2": {"r²SCAN": 1.399, "HSE06": 1.384, "PBEsol": 1.377, "RPBE": 1.397}}, "host_crystal": {"primitive_cell_Å": ["5.1136 0.0000 -0.0068", "0.0000 5.1816 0.0000", "-0.8647 0.0000 5.2237"], "supercell_matrices": {"96 sites": [[0, 0, -2], [2, 0, 1], [-1, -2, 0]]}}, "run_times": ["r²SCAN relaxation, force constants and local modes, in VASP, in the small cell (96 atoms): 3,479 s on 32 vCPUs (AMD EPYC).", "HSE06 relaxation and displacements, in VASP, in the small cell (96 atoms): 11,368 s on 32 vCPUs (AMD EPYC).", "PBEsol relaxation and displacements, in VASP, in the small cell (96 atoms): 1,621 s on 32 vCPUs (AMD EPYC).", "RPBE relaxation and displacements, in VASP, in the small cell (96 atoms): 1,884 s on 32 vCPUs (AMD EPYC).", "r²SCAN single point at another spin, in VASP, in the small cell (96 atoms): 241 s on 32 vCPUs (Intel Xeon)."]}